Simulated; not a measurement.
{"material": "I-42d ZnCN₂(110) on Pnma LaYO₃(100)", "family": "junctions of semiconductors and insulators", "design": {"substrate": "LaYO3", "film": "ZnCN2", "fit": 1}, "method": "One abrupt interface between two stoichiometric slabs in vacuum, at 0 K, with the film strained to the substrate. Indices are on the axes of each space group's standard setting. Each crystal was relaxed beforehand in r²SCAN+rVV10 in VASP. The learned potential PET-MAD ranked its faces and endings, and with D3 chose the arrangement, and but for magnetic metals and some other magnets set the film's thinning and inner displacements and each slab's far face, which DFT holds as they are. r²SCAN+rVV10 in our DFT code (PAW, 480 eV, dipole correction) relaxed up to 6 Å on each side of the interface, and the same atoms of each slab alone, for up to three pairs of endings. The values are those of the pair with the highest work of separation less the cost of its two cuts, which is the potential's less what the bare slabs gain in DFT. Band edges are those of the unstrained bulk crystals in HSE06, plus any spin–orbit shift from r²SCAN in VASP, lined up by the atoms' potentials in each slab's middle, and followed to the interface along any field there.", "check_against_measurements": {"summary": "The valence offsets were compared with published measurements on 103 pairs, whatever face was measured, and the conduction offsets on 40, many of them derived from measured gaps. They were 0.91 and 0.93 eV off (root mean square). Half of the valence offsets were within 0.38 eV, but 19 missed by over 1 eV, and the worst by 3.9 eV. Sorted afterwards, those with a face that is said to be made neutral by a partly filled plane, or with a warning of a field, did no better than predicting no change, and those with a gap of over 6 eV were about 1.2 eV off. The work and the dipole are unchecked. About a fifth of the library was added after this comparison: most of its magnets, ordered alloys and semimetals, every crystal of over 24 atoms, and those with Pr, Nd or a noble gas.", "properties": {"valence offset": {"bar": "missed, with a mean error in a change of 0.92 eV, against a bar of 0.35 and 1.76 for predicting no change", "least_change_taken_as_resolved": "0.95 eV"}, "conduction offset": {"bar": "missed, with a mean error in a change of 0.70 eV, against a bar of 0.35 and 1.42 for predicting no change", "least_change_taken_as_resolved": "0.95 eV"}}}, "known_limit": "Our DFT code often warns that a k-mesh, which is shifted off Γ, lacks the crystal's symmetry. For 107 bulk crystals with that warning, the HSE06 gaps were within 0.1 eV of VASP's. Its effect on the slabs is untested.", "warnings": ["Nothing tests how far the two crystals would react in time, or whether this interface could be grown. Other faces, endings or oxygen contents can give very different values."], "substrate": {"formula": "LaYO3", "space_group": "Pnma", "lattice_lengths_A": [6.075, 8.487, 5.868], "face": "(100)", "cells_in_the_ending": 1, "outer_planes_before_relaxing": "O₂, LaO at 0.8 Å, Y₂ at 1.2 Å, LaO at 1.5 Å", "on_the_relaxed_bare_face": "each element's outermost atom lies at a depth of 0.0 Å for O, 0.6 Å for La and 0.8 Å for Y", "hse06_gap_eV": 6.36, "r2scan_rvv10_gap_without_spin_orbit_coupling_eV": 4.99, "spin_orbit_coupling_included": true, "bare_ionisation_energy_eV": 6.52, "bare_electron_affinity_eV": 0.17}, "film": {"formula": "ZnCN2", "space_group": "I-42d", "lattice_lengths_A": [8.693, 8.693, 5.449], "face": "(110)", "cells_in_the_ending": 1, "outer_planes_before_relaxing": "N, ZnC at 0.5 Å, N₂ at 0.8 Å, ZnC at 1.1 Å", "on_the_relaxed_bare_face": "each element's outermost atom lies at a depth of 0.0 Å for N, 0.2 Å for C and 0.8 Å for Zn", "note": "The lattice lengths are the unstrained crystal's, and the bare levels the strained film's.", "hse06_gap_eV": 4.92, "r2scan_rvv10_gap_without_spin_orbit_coupling_eV": 3.79, "spin_orbit_coupling_included": true, "bare_ionisation_energy_eV": 7.36, "bare_electron_affinity_eV": 2.44}, "fit": "3 cells of ZnCN₂(110) on 2 of LaYO₃(100), with [1-13] along [01-1], in 99.6 Å² and 264 atoms; the film is strained by +3.8% and −4.5% in the plane and −0.6% along its normal", "values": {"valence_offset_eV": 0.44, "conduction_offset_eV": -1.0, "work_of_separation_J_per_m2": 1.1, "shortest_distance_across_A": 1.94, "interface_dipole_eV": 1.27, "alignment": "straddling (type I), with the lower conduction edge in ZnCN₂ and the higher valence edge in ZnCN₂"}, "standard_errors": {}, "definitions": {"valence_offset_eV": "The film's valence edge less the substrate's.", "conduction_offset_eV": "The film's conduction edge less the substrate's.", "work_of_separation_J_per_m2": "The energy to part the interface into two relaxed slabs, with the film still strained.", "shortest_distance_across_A": "The shortest distance between an atom of the substrate and one of the film.", "interface_dipole_eV": "How far joining raises the film's levels against the substrate's, from where a common vacuum level puts them."}, "search": ["the learned potential PET-MAD, with D3's dispersion, relaxed 32 placings, and has a work of separation of 1.11 J/m² for this one", "LaYO₃ ends, before relaxing and in one cell of its face, in O₂, LaO at 0.8 Å, Y₂ at 1.2 Å, LaO at 1.5 Å", "ZnCN₂ ends, before relaxing and in one cell of its face, in N, ZnC at 0.5 Å, N₂ at 0.8 Å, ZnC at 1.1 Å"], "other_endings": [], "bonding": "shortest distance across 1.94 Å (Zn–O, the film's atom first); contacts within 1.17 times their covalent radii and 0.7 Å of both atoms' shortest: Zn–O 3.0 per nm² at 1.94–1.97 Å, N–Y 4.0 per nm² at 2.57–2.75 Å, N–La 2.0 per nm² at 2.79–3.19 Å, C–Y 2.0 per nm² at 2.95–2.98 Å, C–La 1.0 per nm² at 3.27 Å", "structure": {"cell_A": [[5.868, 8.487, 0.0], [-5.868, 8.487, 0.0], [0.0, 0.0, 48.0]], "symbols": "O O O La Y Y La O O O O O O La Y Y La O O O O O O La Y Y La O O O O O O La Y Y La O O O O O O La Y Y La O O O O O O La Y Y La O O O O O O La Y Y La O O O O O O La Y Y La O O O O O O La Y Y La O O O O O O La Y Y La O O O O O O La Y Y La O O O O O O La Y Y La O O O N C Zn N N Zn C N N C Zn N N Zn C N N C Zn N N Zn C N N C Zn N N Zn C N N C Zn N N Zn C N N C Zn N N Zn C N N C Zn N N Zn C N N C Zn N N Zn C N N C Zn N N Zn C N N C Zn N N Zn C N N C Zn N N Zn C N N C Zn N N Zn C N N C Zn N N Zn C N N C Zn N N Zn C N N C Zn N N Zn C N N C Zn N N Zn C N N C Zn N N Zn C N N C Zn N N Zn C N", "substrate_atoms": 120, "positions_from_the_learned_potential_A": [[-0.75, 12.59, 6.63], [-0.75, 8.62, 6.63], [-3.59, 10.61, 7.09], [-0.05, 6.36, 7.28], [-2.77, 8.58, 7.49], [-2.77, 12.63, 7.49], [0.06, 10.61, 7.58], [3.57, 6.36, 7.7], [1.27, 4.88, 8.65], [1.27, 7.86, 8.65], [-1.86, 12.18, 9.36], [-1.86, 9.03, 9.36], [0.77, 2.12, 10.04], [2.8, 6.37, 10.12], [-5.84, 8.5, 10.44], [0.03, 4.23, 10.44], [-2.85, 10.61, 10.8], [-0.72, 14.85, 10.74], [1.81, 4.83, 11.64], [1.81, 7.9, 11.64], [-1.13, 12.14, 12.33], [-1.13, 9.07, 12.33], [-3.7, 10.61, 13.14], [0.09, 6.37, 13.2], [-2.93, 8.49, 13.5], [2.93, 4.24, 13.5], [-0.09, 10.61, 13.81], [3.7, 6.37, 13.87], [1.13, 4.83, 14.68], [1.13, 7.9, 14.68], [-1.81, 12.14, 15.36], [-1.81, 9.07, 15.36], [0.76, 2.12, 16.18], [2.84, 6.37, 16.24], [0.0, 0.0, 16.54], [0.0, 4.24, 16.54], [-2.84, 10.61, 16.84], [-0.76, 14.85, 16.9], [1.81, 4.83, 17.72], [1.81, 7.9, 17.72], [-1.13, 12.14, 18.4], [-1.13, 9.07, 18.4], [-3.67, 10.61, 19.23], [0.09, 6.37, 19.32], [-2.93, 8.48, 19.55], [-2.92, 12.73, 19.58], [-0.12, 10.63, 19.93], [3.62, 6.36, 19.97], [1.11, 4.77, 20.74], [1.14, 7.95, 20.75], [-1.72, 12.1, 21.4], [-1.65, 9.13, 21.34], [0.61, 2.09, 22.22], [2.81, 6.31, 22.35], [-5.8, 8.39, 22.59], [0.05, 4.26, 22.6], [-3.0, 10.53, 22.76], [-0.88, 14.85, 22.68], [2.07, 4.22, 23.53], [2.07, 8.31, 23.57], [-0.75, 4.11, 6.63], [5.12, 8.62, 6.63], [2.28, 10.61, 7.09], [-0.05, 14.85, 7.28], [3.1, 8.58, 7.49], [-2.77, 4.14, 7.49], [0.06, 2.12, 7.58], [-2.29, 6.36, 7.7], [1.27, 13.36, 8.65], [-4.6, 7.86, 8.65], [-1.86, 3.69, 9.36], [4.01, 9.03, 9.36], [0.77, 10.61, 10.04], [-3.07, 6.37, 10.12], [0.03, 8.5, 10.44], [0.03, 12.72, 10.44], [3.02, 10.61, 10.8], [-0.72, 6.37, 10.74], [1.81, 13.32, 11.64], [-4.06, 7.9, 11.64], [-1.13, 3.66, 12.33], [4.74, 9.07, 12.33], [2.17, 10.61, 13.14], [0.09, 14.85, 13.2], [2.93, 8.49, 13.5], [-2.93, 4.24, 13.5], [-0.09, 2.12, 13.81], [-2.17, 6.37, 13.87], [1.13, 13.32, 14.68], [-4.74, 7.9, 14.68], [-1.81, 3.66, 15.36], [4.06, 9.07, 15.36], [0.76, 10.61, 16.18], [-3.03, 6.37, 16.24], [0.0, 8.49, 16.54], [0.0, 12.73, 16.54], [3.03, 10.61, 16.84], [-0.76, 6.37, 16.9], [1.81, 13.32, 17.72], [-4.06, 7.9, 17.72], [-1.13, 3.66, 18.4], [4.74, 9.07, 18.4], [2.19, 10.62, 19.23], [0.05, 14.85, 19.31], [2.94, 8.49, 19.58], [2.93, 12.72, 19.59], [-0.09, 2.08, 19.89], [-2.19, 6.37, 19.88], [1.11, 13.33, 20.78], [-4.87, 8.02, 20.59], [-1.86, 3.73, 21.55], [4.1, 9.13, 21.42], [0.79, 10.68, 22.29], [-2.86, 6.42, 22.28], [0.08, 8.47, 22.59], [0.06, 12.85, 22.65], [2.98, 10.54, 22.86], [-0.56, 6.39, 22.64], [1.81, 13.61, 23.75], [-3.72, 8.33, 23.22], [-3.89, 8.87, 41.37], [-4.22, 7.74, 41.19], [-0.6, 14.94, 40.6], [1.26, 15.05, 41.02], [4.24, 8.08, 40.69], [-3.64, 10.59, 40.6], [4.55, 9.22, 40.38], [-1.11, 1.86, 39.99], [-3.92, 10.35, 38.54], [-3.69, 9.21, 38.17], [-1.41, 13.42, 37.99], [-3.38, 8.07, 37.85], [-0.41, 15.13, 37.78], [-4.28, 6.35, 37.53], [5.12, 7.77, 37.44], [4.84, 8.9, 37.06], [1.88, 3.22, 35.56], [-4.36, 10.61, 35.16], [5.0, 9.2, 35.06], [-4.77, 9.52, 34.79], [-1.84, 13.76, 34.79], [-3.8, 7.78, 34.53], [-1.43, 14.85, 34.43], [4.81, 7.46, 34.03], [-3.84, 7.51, 32.51], [2.21, 3.52, 32.14], [4.49, 7.72, 32.02], [-3.4, 10.85, 31.82], [-0.46, 0.95, 31.65], [-4.32, 9.13, 31.46], [-0.72, 2.11, 31.34], [-0.9, 14.58, 30.97], [-4.06, 8.93, 29.41], [-4.26, 7.76, 29.07], [-0.67, 14.83, 29.0], [-4.55, 6.61, 28.79], [4.23, 8.05, 28.63], [-3.68, 10.56, 28.33], [4.54, 9.18, 28.31], [-1.08, 1.84, 27.93], [-3.93, 10.32, 26.23], [-3.73, 9.11, 26.06], [-1.29, 13.34, 26.08], [-3.44, 7.93, 26.0], [-0.35, 15.04, 25.7], [-4.21, 6.11, 25.42], [5.21, 7.68, 25.34], [4.98, 8.81, 24.91], [1.98, 11.7, 41.37], [1.65, 10.57, 41.19], [-0.6, 9.28, 40.6], [1.26, 9.39, 41.02], [-1.63, 10.91, 40.69], [2.23, 13.42, 40.6], [-1.32, 12.05, 40.38], [-1.11, 13.18, 39.99], [1.95, 13.18, 38.54], [2.18, 12.04, 38.17], [-1.41, 7.76, 37.99], [2.49, 10.9, 37.85], [-0.41, 9.47, 37.78], [1.59, 9.18, 37.53], [-0.75, 10.6, 37.44], [-1.02, 11.73, 37.06], [-3.99, 6.05, 35.56], [1.5, 13.44, 35.16], [-0.87, 12.02, 35.06], [1.1, 12.35, 34.79], [-1.84, 8.1, 34.79], [2.07, 10.61, 34.53], [-1.43, 9.2, 34.43], [-1.06, 10.29, 34.03], [2.03, 10.34, 32.51], [-3.66, 6.35, 32.14], [-1.38, 10.55, 32.02], [-3.4, 5.2, 31.82], [-0.46, 12.27, 31.65], [1.55, 11.96, 31.46], [-0.72, 13.42, 31.34], [-0.9, 8.92, 30.97], [1.89, 11.72, 29.5], [1.62, 10.59, 29.12], [-0.7, 9.18, 29.02], [1.29, 9.47, 28.78], [-1.68, 10.82, 28.54], [2.24, 13.38, 28.49], [-1.31, 11.97, 28.34], [-0.99, 13.11, 28.06], [1.94, 12.87, 26.56], [2.21, 11.79, 26.08], [-1.42, 7.77, 26.09], [2.57, 10.71, 25.57], [-0.48, 9.3, 25.09], [1.66, 8.91, 25.39], [-0.71, 10.53, 25.06], [-0.93, 11.71, 24.9], [1.98, 6.04, 41.37], [1.65, 4.91, 41.19], [-0.6, 3.62, 40.6], [1.26, 3.73, 41.02], [-1.63, 5.25, 40.69], [2.23, 7.76, 40.6], [-1.32, 6.39, 40.38], [-1.11, 7.52, 39.99], [1.95, 7.52, 38.54], [2.18, 6.38, 38.17], [-1.41, 2.1, 37.99], [2.49, 5.24, 37.85], [-0.41, 3.82, 37.78], [1.59, 3.52, 37.53], [-0.75, 4.94, 37.44], [-1.02, 6.07, 37.06], [1.88, 8.88, 35.56], [1.5, 7.78, 35.16], [-0.87, 6.37, 35.06], [1.1, 6.69, 34.79], [4.03, 10.93, 34.79], [2.07, 4.95, 34.53], [-1.43, 3.54, 34.43], [-1.06, 4.64, 34.03], [2.03, 4.68, 32.51], [2.21, 9.18, 32.14], [-1.38, 4.89, 32.02], [2.47, 8.02, 31.82], [-0.46, 6.61, 31.65], [1.55, 6.3, 31.46], [-0.72, 7.76, 31.34], [-0.9, 3.26, 30.97], [1.86, 6.03, 29.48], [1.6, 4.91, 29.07], [-0.71, 3.5, 29.0], [1.27, 3.78, 28.72], [-1.64, 5.22, 28.64], [2.23, 7.75, 28.56], [-1.32, 6.37, 28.37], [-1.06, 7.52, 28.04], [1.89, 7.42, 26.6], [2.22, 6.28, 26.31], [-1.22, 1.99, 25.95], [2.59, 5.14, 26.12], [-0.48, 3.64, 25.09], [1.59, 3.62, 25.36], [-0.9, 4.81, 25.34], [-1.28, 5.93, 25.46]], "relaxed_positions_A": [[-0.75, 12.59, 6.63], [-0.75, 8.62, 6.63], [-3.59, 10.61, 7.09], [-0.05, 6.36, 7.28], [-2.77, 8.58, 7.49], [-2.77, 12.63, 7.49], [0.06, 10.61, 7.58], [3.57, 6.36, 7.7], [1.27, 4.88, 8.65], [1.27, 7.86, 8.65], [-1.86, 12.18, 9.36], [-1.86, 9.03, 9.36], [0.77, 2.12, 10.04], [2.8, 6.37, 10.12], [-5.84, 8.5, 10.44], [0.03, 4.23, 10.44], [-2.85, 10.61, 10.8], [-0.72, 14.85, 10.74], [1.81, 4.83, 11.64], [1.81, 7.9, 11.64], [-1.13, 12.14, 12.33], [-1.13, 9.07, 12.33], [-3.7, 10.61, 13.14], [0.09, 6.37, 13.2], [-2.93, 8.49, 13.5], [2.93, 4.24, 13.5], [-0.09, 10.61, 13.81], [3.7, 6.37, 13.87], [1.13, 4.83, 14.68], [1.13, 7.9, 14.68], [-1.81, 12.14, 15.36], [-1.81, 9.07, 15.36], [0.76, 2.12, 16.18], [2.84, 6.37, 16.24], [0.0, 0.0, 16.54], [0.0, 4.24, 16.54], [-2.84, 10.61, 16.84], [-0.76, 14.85, 16.9], [1.81, 4.83, 17.72], [1.81, 7.9, 17.72], [-1.13, 12.14, 18.4], [-1.13, 9.07, 18.4], [-3.67, 10.61, 19.28], [0.09, 6.37, 19.3], [-2.92, 8.48, 19.54], [-2.92, 12.73, 19.58], [-0.12, 10.63, 19.92], [3.63, 6.36, 19.96], [1.11, 4.75, 20.74], [1.15, 7.95, 20.76], [-1.71, 12.12, 21.4], [-1.65, 9.11, 21.34], [0.58, 2.09, 22.26], [2.83, 6.32, 22.33], [-5.79, 8.38, 22.6], [0.05, 4.27, 22.6], [-3.0, 10.54, 22.73], [-0.86, 14.84, 22.72], [2.07, 4.23, 23.54], [2.07, 8.29, 23.58], [-0.75, 4.11, 6.63], [5.12, 8.62, 6.63], [2.28, 10.61, 7.09], [-0.05, 14.85, 7.28], [3.1, 8.58, 7.49], [-2.77, 4.14, 7.49], [0.06, 2.12, 7.58], [-2.29, 6.36, 7.7], [1.27, 13.36, 8.65], [-4.6, 7.86, 8.65], [-1.86, 3.69, 9.36], [4.01, 9.03, 9.36], [0.77, 10.61, 10.04], [-3.07, 6.37, 10.12], [0.03, 8.5, 10.44], [0.03, 12.72, 10.44], [3.02, 10.61, 10.8], [-0.72, 6.37, 10.74], [1.81, 13.32, 11.64], [-4.06, 7.9, 11.64], [-1.13, 3.66, 12.33], [4.74, 9.07, 12.33], [2.17, 10.61, 13.14], [0.09, 14.85, 13.2], [2.93, 8.49, 13.5], [-2.93, 4.24, 13.5], [-0.09, 2.12, 13.81], [-2.17, 6.37, 13.87], [1.13, 13.32, 14.68], [-4.74, 7.9, 14.68], [-1.81, 3.66, 15.36], [4.06, 9.07, 15.36], [0.76, 10.61, 16.18], [-3.03, 6.37, 16.24], [0.0, 8.49, 16.54], [0.0, 12.73, 16.54], [3.03, 10.61, 16.84], [-0.76, 6.37, 16.9], [1.81, 13.32, 17.72], [-4.06, 7.9, 17.72], [-1.13, 3.66, 18.4], [4.74, 9.07, 18.4], [2.2, 10.61, 19.26], [0.06, 14.85, 19.3], [2.94, 8.49, 19.58], [2.93, 12.73, 19.59], [-0.09, 2.08, 19.89], [-2.19, 6.37, 19.87], [1.12, 13.31, 20.78], [-4.84, 8.01, 20.63], [-1.86, 3.73, 21.55], [4.1, 9.1, 21.43], [0.77, 10.67, 22.32], [-2.86, 6.43, 22.27], [0.08, 8.46, 22.58], [0.06, 12.84, 22.65], [2.98, 10.54, 22.84], [-0.57, 6.39, 22.65], [1.83, 13.59, 23.75], [-3.71, 8.33, 23.26], [-3.9, 8.89, 41.4], [-4.23, 7.76, 41.21], [-0.61, 14.95, 40.63], [1.25, 15.07, 41.04], [4.23, 8.09, 40.71], [-3.65, 10.61, 40.63], [4.54, 9.24, 40.41], [-1.12, 1.88, 40.01], [-3.93, 10.37, 38.56], [-3.69, 9.23, 38.2], [-1.42, 13.44, 38.02], [-3.38, 8.09, 37.87], [-0.42, 15.15, 37.8], [-4.29, 6.37, 37.56], [5.11, 7.79, 37.46], [4.84, 8.92, 37.08], [1.87, 3.24, 35.59], [-4.37, 10.63, 35.18], [4.99, 9.21, 35.08], [-4.78, 9.53, 34.82], [-1.85, 13.78, 34.82], [-3.81, 7.8, 34.55], [-1.44, 14.87, 34.46], [4.8, 7.48, 34.05], [-3.85, 7.52, 32.53], [2.2, 3.54, 32.17], [4.48, 7.73, 32.04], [-3.41, 10.87, 31.85], [-0.47, 0.97, 31.68], [-4.33, 9.15, 31.49], [-0.73, 2.12, 31.36], [-0.91, 14.6, 31.0], [-4.06, 8.94, 29.45], [-4.27, 7.77, 29.1], [-0.7, 14.83, 29.0], [-4.57, 6.62, 28.83], [4.21, 8.06, 28.66], [-3.71, 10.57, 28.34], [4.52, 9.2, 28.34], [-1.1, 1.85, 27.96], [-3.95, 10.32, 26.28], [-3.73, 9.11, 26.11], [-1.29, 13.35, 26.05], [-3.44, 7.93, 26.04], [-0.33, 15.04, 25.72], [-4.2, 6.11, 25.39], [5.21, 7.68, 25.38], [4.97, 8.8, 24.94], [1.97, 11.72, 41.4], [1.64, 10.59, 41.21], [-0.61, 9.29, 40.63], [1.25, 9.41, 41.04], [-1.64, 10.92, 40.71], [2.22, 13.44, 40.63], [-1.33, 12.06, 40.41], [-1.12, 13.2, 40.01], [1.94, 13.2, 38.56], [2.17, 12.06, 38.2], [-1.42, 7.78, 38.02], [2.48, 10.92, 37.87], [-0.42, 9.49, 37.8], [1.58, 9.19, 37.56], [-0.76, 10.62, 37.46], [-1.03, 11.75, 37.08], [-4.0, 6.07, 35.59], [1.5, 13.46, 35.18], [-0.88, 12.04, 35.08], [1.09, 12.36, 34.82], [-1.85, 8.12, 34.82], [2.06, 10.63, 34.55], [-1.44, 9.21, 34.46], [-1.06, 10.31, 34.05], [2.02, 10.35, 32.53], [-3.66, 6.37, 32.17], [-1.39, 10.56, 32.04], [-3.41, 5.21, 31.85], [-0.47, 12.29, 31.68], [1.54, 11.98, 31.49], [-0.73, 13.44, 31.36], [-0.91, 8.94, 31.0], [1.89, 11.74, 29.53], [1.61, 10.61, 29.15], [-0.73, 9.2, 29.03], [1.27, 9.48, 28.82], [-1.71, 10.83, 28.57], [2.22, 13.39, 28.48], [-1.33, 11.98, 28.36], [-1.0, 13.12, 28.05], [1.92, 12.87, 26.57], [2.2, 11.79, 26.09], [-1.42, 7.78, 26.08], [2.55, 10.71, 25.6], [-0.47, 9.3, 25.14], [1.65, 8.91, 25.37], [-0.73, 10.53, 25.08], [-0.96, 11.71, 24.9], [1.97, 6.06, 41.4], [1.64, 4.93, 41.21], [-0.61, 3.64, 40.63], [1.25, 3.75, 41.04], [-1.64, 5.26, 40.71], [2.22, 7.78, 40.63], [-1.33, 6.41, 40.41], [-1.12, 7.54, 40.01], [1.94, 7.54, 38.56], [2.17, 6.4, 38.2], [-1.42, 2.12, 38.02], [2.48, 5.26, 37.87], [-0.42, 3.83, 37.8], [1.58, 3.54, 37.56], [-0.76, 4.96, 37.46], [-1.03, 6.09, 37.08], [1.87, 8.9, 35.59], [1.5, 7.8, 35.18], [-0.88, 6.38, 35.08], [1.09, 6.7, 34.82], [4.02, 10.95, 34.82], [2.06, 4.97, 34.55], [-1.44, 3.55, 34.46], [-1.06, 4.65, 34.05], [2.02, 4.69, 32.53], [2.2, 9.19, 32.17], [-1.39, 4.91, 32.04], [2.46, 8.04, 31.85], [-0.47, 6.63, 31.68], [1.54, 6.32, 31.49], [-0.73, 7.78, 31.36], [-0.91, 3.28, 31.0], [1.86, 6.04, 29.51], [1.59, 4.92, 29.11], [-0.74, 3.52, 29.0], [1.25, 3.8, 28.76], [-1.66, 5.24, 28.66], [2.2, 7.76, 28.57], [-1.33, 6.38, 28.4], [-1.07, 7.53, 28.06], [1.87, 7.43, 26.61], [2.21, 6.29, 26.33], [-1.22, 1.99, 25.96], [2.59, 5.15, 26.12], [-0.48, 3.65, 25.13], [1.59, 3.61, 25.35], [-0.9, 4.82, 25.37], [-1.27, 5.95, 25.47]], "largest_force_eV_per_A": 0.133}, "run_times": ["structure search with the learned potential PET-MAD and D3 (264 atoms): 944 s on 16 vCPUs (AMD EPYC).", "r²SCAN+rVV10 potentials and edges of a bulk crystal in our DFT code, 2 runs (16 to 20 atoms): 8 to 10 s each on 16 vCPUs (AMD EPYC).", "HSE06 band edges of a bulk crystal in our DFT code (20 atoms): 29 s on 60 vCPUs (AMD EPYC).", "HSE06 band edges of a bulk crystal in our DFT code (16 atoms): 15 s on 16 vCPUs (AMD EPYC).", "r²SCAN+rVV10 relaxation of a slab in our DFT code, 3 runs (120 to 264 atoms): 113 to 1,573 s each on 16 vCPUs (AMD EPYC, Intel Xeon).", "r²SCAN+rVV10 single point of a slab in our DFT code, 3 runs (120 to 264 atoms): 53 to 319 s each on 16 vCPUs (Intel Xeon)."]}